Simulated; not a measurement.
{"film": "amorphous In–Ga–Zn oxide (In:Ga:Zn = 3:1:2)", "defect": "an oxygen vacancy", "series": "Oxygen vacancies in amorphous In–Ga–Zn oxide (In:Ga:Zn = 3:1:2), from site to site", "method": "Plane-wave PAW DFT in our DFT code, at the one k-point (¼, ¼, ¼) and at the film's own fixed lattice. r²SCAN found the structures, with the middle of a smooth cutoff at 330 eV in the searches and then at 540 eV. HSE06, DD-PBE0 and HISS are single points at those structures, at 510 eV. DD-PBE0 has 1/ε∞ = 0.26 of exact exchange, by the film's calculated ε∞, and HISS is a double range-separated hybrid. An even number of electrons was relaxed without spin, and then tested for a lower magnetic state in r²SCAN, but in the hybrids only at saddles with a narrow gap. \"HSE06, relaxed\" is no single point, but has each structure converged again in HSE06. At each charge DFT relaxed starting structures about the site, and for a full shell that stayed there a learned potential proposed more. The lowest form at the site was taken, which needn't be the lowest in the cell. Where hops were searched, it then settled, step by step, into any lower minimum that it reaches with its electrons kept, either over less than 0.2 eV or, if that minimum is no hop away, by a way no higher than its lowest hop. Values are for the settled form unless they say otherwise. A vacancy lies at that O site of the perfect film which is left over when all O are matched to those by the least movement, so it can move while trapped electrons stay on some of the same metals. An ionised one often settles at another site, and its main level then includes that move. Annealing, which wasn't done, would let an ionised one find lower sites and the glass close up further about it, and so raise its levels. A hop moves an O or H by over 1.5 Å to another site, or changes what an H is bonded to. It keeps any trapped electrons at every minimum and saddle on its way, and in r²SCAN has a barrier back of at least 0.15 eV. Its barrier is r²SCAN's highest saddle over the start, with no zero-point energy or correction for images. Where it has several, those within 0.1 eV of that one were tested too, and some lower ones, as where its prefactor is large. Its rate adds the waiting time over any of them that lengthens the wait by a quarter or more in some method. An untested one may still be the slowest. A rate is along that one way, and counts no time in any minimum but the start. A hop's end may fall further. A single hop may be undone, so these aren't the activation energies of diffusion. Climbing-image nudged elastic bands (NEBs) ran towards the likeliest neighbouring minima. A saddle was sought at each hump, and any that converged was relaxed down both sides, until saddles, or NEBs with no hump, joined the two ends, or a few rounds had run. The lowest hops found are given, with each sort of end in turn. Rates are from harmonic transition-state theory with quantum modes and no thermal expansion, times Skodje and Truhlar's tunnelling factor for a parabolic barrier. A prefactor is one saddle's rate divided by exp(−barrier/kT), so it includes the zero-point energy, which the barrier leaves out. Every method's rate has r²SCAN's prefactor, in which any other mode within 15 cm⁻¹ of zero counts as 15. The modes are the whole cell's, at the lower cutoff. Structures and charges are r²SCAN's. In, Ga and Zn count as bonded to O within 2.65, 2.35 and 2.5 Å, and to H within 2.45, 2.2 and 2.25. A bond to O is broken or made if it passes that by 0.15 Å on both sides. Coordinates are in Å from the O, the vacant site, the H or the middle of two H.", "film's_making": "The film is modelled by 7 cubic, periodic and stoichiometric cells of 168 atoms, with no surface and no hydrogen of their own. A learned potential cooled each from a melt, at 10 K/ps from 1,900 to 700 K, at no pressure. 1 more of this film's cells was dropped for beginning to crystallise. r²SCAN relaxed the cells to zero pressure, though a cube keeps a shear stress of about 1 GPa, and aged them: it put a vacancy (neutral, and +2) or a proton at each O, or a hydride beside each metal atom, relaxed, undid that and relaxed again, and kept any form that was over 0.04 eV lower with no O–O or metal–metal bond. A wider search can still find lower ones. A sputtered or ALD film isn't made so, and its structure may differ.", "known_errors": "At 34 sites r²SCAN's search was repeated with twice the effort and another seed. Of their 50 lowest barriers, 37 stayed within 0.05 eV. The rest moved by a median of 24%, and three several-fold, mostly as the defect began in another form. At the full cutoff and with opposite finite differences, 12 hops' r²SCAN prefactors moved by 0.08 of a decade (root mean square; 20%), but the harmonic approximation itself wasn't tested. Converged again in cells eight times as large, in r²SCAN at the lower cutoff, 61 barriers moved by 0.10 eV (root mean square; 12% of their mean), and most where the defect rearranges the film widely. Nine more had saddles whose filled level lay over r²SCAN's conduction edge or within 0.3 eV of it, and at least four of those ionised. Even with their electrons kept at the defect, the nine fell by 25% on average (17% in HSE06 at those structures), and two by over 75%. At the same structures, 31 r²SCAN barriers differed in VASP by 0.05 eV (root mean square; 6%). Against the RPA at the same structures, 36 barriers of defects with H were on average 12% lower in r²SCAN, and 7 to 8% in HSE06 and DD-PBE0, while HISS's scattered by 12%. For 24 of bare vacancies, the root mean square difference was 5% in HSE06 and DD-PBE0, 10% in r²SCAN and 14% in HISS. ", "lab_check": "We found no measured barrier or rate that is known to be this defect's, so these values are unchecked. Models of films' anneals and transistors' drift that were built on like calculations have missed their tests against measurements.", "cell": {"atoms": "In36 Ga12 Zn24 O96", "side_Å": 13.04, "film's_density_g/cm³": 6.19}, "site": "cell 3, site 135 (In2Ga), an O that was chosen at random, apart from its cell's others", "charges": [{"charge": "+2", "start": {"vacant_O_site_in_the_perfect_film": {"its_metals_(and_how_many_O_each_has)": "Ga at 1.80 Å (4 O), In at 2.07 Å (5 O), In at 2.24 Å (6 O)", "Bader_charge_e": -1.29, "electron's_potential_energy_over_the_mean_at_O_eV": 0.03}}, "search": "10 relaxations at neighbouring places, 17 NEBs and 17 saddles", "hops": [{"hop": "the vacancy moves", "saddles_on_the_way": 2, "at_the_highest": "a rearrangement on the way", "film's_change": {"furthest_move": "O by 2.25 Å", "move_over_0.5_Å": "3 O, 1 Ga and 1 Zn", "bonds_broken": "2 In–O, 2 Ga–O and 1 Zn–O", "bonds_made": "2 In–O, 1 Ga–O and 3 Zn–O"}, "saddle": {"its_unstable_mode_moves_most": "Ga", "moving_O's_metals": "In at 2.16 Å (5 O), Zn at 2.25 Å (4 O), In at 2.34 Å (5 O)", "atoms_within_3.5_Å_of_the_moving_O_xyz": "O 0.00 0.00 0.00; In 1.50 1.50 0.45; Zn -1.47 0.31 1.67; In -0.38 0.78 -2.18; Ga 1.40 -2.13 -0.14; O 0.81 2.26 -1.41; O -0.09 0.43 3.01; O 1.16 -2.27 1.66; O -1.13 -0.99 -2.90; O 0.55 -2.78 -1.62; Ga -1.27 -2.49 -1.83; O 3.05 -1.34 -0.49; Zn 1.43 -0.85 2.94; O 2.77 0.29 1.95", "imaginary_wavenumber_cm⁻¹": 146}, "end": {"metals_about_the_emptied_site": "In3Zn"}, "end_over_the_start_eV": {"r²SCAN": -0.99, "HSE06": -1.03, "DD-PBE0": -1.03, "HISS": -1.0, "HSE06, relaxed": -1.03}, "barrier_eV": {"r²SCAN": 0.41, "HSE06": 0.55, "DD-PBE0": 0.57, "HISS": 0.79, "HSE06, relaxed": 0.54}, "barrier's_range_across_methods": {"eV": 0.37, "percent_of_their_mean": 65}, "zero-point_change_eV": -0.07, "other_saddles_that_slow_it": [{"over_r²SCAN's_highest_eV": {"r²SCAN": -0.04, "HSE06": -0.07, "DD-PBE0": -0.08, "HISS": -0.18}, "imaginary_wavenumber_cm⁻¹": 176, "zero-point_change_eV": -0.04, "prefactor_THz": {"100 °C": 32.0, "250 °C": 28.0, "400 °C": 26.0}}], "rates": {"100 °C": {"prefactor_THz": 690.0, "log10_of_the_rate_per_second": {"r²SCAN": 8.4, "HSE06": 6.9, "DD-PBE0": 6.7, "HISS": 4.2, "HSE06, relaxed": 7.0}, "range_in_decades": 4.2}, "250 °C": {"prefactor_THz": 560.0, "log10_of_the_rate_per_second": {"r²SCAN": 9.8, "HSE06": 8.7, "DD-PBE0": 8.6, "HISS": 7.0, "HSE06, relaxed": 8.8}, "range_in_decades": 2.7}, "400 °C": {"prefactor_THz": 510.0, "log10_of_the_rate_per_second": {"r²SCAN": 10.6, "HSE06": 9.8, "DD-PBE0": 9.7, "HISS": 8.6, "HSE06, relaxed": 9.8}, "range_in_decades": 2.0}}, "notes": ["Its rates count the other saddle given too, while the barrier and the prefactor beside them are those of r²SCAN's highest alone. A height over it is from single points at both saddles, as the search left them, with spin tested only at a narrow gap. Relaxed HSE06 takes HSE06's."]}, {"hop": "the vacancy moves", "saddles_on_the_way": 1, "film's_change": {"furthest_move": "O by 1.69 Å", "move_over_0.5_Å": "2 O, 1 Ga and 2 In", "bonds_broken": "2 In–O and 1 Ga–O", "bonds_made": "2 In–O and 1 Ga–O"}, "saddle": {"its_unstable_mode_moves_most": "O", "moving_O's_metals": "In at 1.99 Å (4 O), In at 2.04 Å (5 O)", "atoms_within_3.5_Å_of_the_moving_O_xyz": "O 0.00 0.00 0.00; In 0.68 1.09 1.53; In -1.72 0.29 -1.06; Ga 0.60 -2.79 0.67; O 2.23 -1.97 0.44; O -2.93 0.17 0.87; O 2.12 2.37 0.61; O -2.27 -1.52 -1.90; O 1.73 -0.24 2.91; O -0.40 -3.29 -0.77; O -0.88 1.01 -3.13", "imaginary_wavenumber_cm⁻¹": 46}, "end": {"metals_about_the_emptied_site": "In3Zn"}, "end_over_the_start_eV": {"r²SCAN": 0.05, "HSE06": 0.15, "DD-PBE0": 0.17, "HISS": 0.3, "HSE06, relaxed": 0.13}, "barrier_eV": {"r²SCAN": 0.56, "HSE06": 0.62, "DD-PBE0": 0.64, "HISS": 0.76, "HSE06, relaxed": 0.62}, "barrier's_range_across_methods": {"eV": 0.2, "percent_of_their_mean": 30}, "zero-point_change_eV": -0.04, "rates": {"100 °C": {"prefactor_THz": 7.9, "log10_of_the_rate_per_second": {"r²SCAN": 5.3, "HSE06": 4.5, "DD-PBE0": 4.3, "HISS": 2.7, "HSE06, relaxed": 4.5}, "range_in_decades": 2.6}, "250 °C": {"prefactor_THz": 6.9, "log10_of_the_rate_per_second": {"r²SCAN": 7.4, "HSE06": 6.8, "DD-PBE0": 6.7, "HISS": 5.6, "HSE06, relaxed": 6.8}, "range_in_decades": 1.9}, "400 °C": {"prefactor_THz": 6.5, "log10_of_the_rate_per_second": {"r²SCAN": 8.6, "HSE06": 8.1, "DD-PBE0": 8.0, "HISS": 7.1, "HSE06, relaxed": 8.2}, "range_in_decades": 1.5}}}, {"hop": "the vacancy moves", "saddles_on_the_way": 1, "at_the_highest": "a rearrangement on the way", "film's_change": {"furthest_move": "O by 2.23 Å", "move_over_0.5_Å": "6 O and 2 Ga", "bonds_broken": "5 In–O, 1 Ga–O and 2 Zn–O", "bonds_made": "4 In–O, 1 Ga–O and 2 Zn–O"}, "saddle": {"its_unstable_mode_moves_most": "Ga", "moving_O's_metals": "Ga at 1.83 Å (4 O), In at 2.19 Å (5 O), Ga at 2.29 Å (5 O)", "atoms_within_3.5_Å_of_the_moving_O_xyz": "O 0.00 0.00 0.00; Ga -0.94 -1.57 0.14; In -0.64 1.96 0.71; Ga 1.75 0.01 1.47; O 0.40 0.91 2.45; O 2.58 0.99 0.18; O -1.44 -1.65 1.92; O 2.22 -1.74 1.36; O -1.91 -2.12 -1.34; In 1.84 -2.62 -0.58; O 0.01 -3.25 0.17; O -1.76 2.61 -0.98; Zn -1.09 -0.21 3.18; In 2.08 2.25 -1.42; O 0.74 3.39 -0.10", "imaginary_wavenumber_cm⁻¹": 79}, "end": {"metals_about_the_emptied_site": "InGa2"}, "end_over_the_start_eV": {"r²SCAN": 0.47, "HSE06": 0.59, "DD-PBE0": 0.62, "HISS": 0.87, "HSE06, relaxed": 0.58}, "barrier_eV": {"r²SCAN": 0.72, "HSE06": 0.84, "DD-PBE0": 0.86, "HISS": 1.11, "HSE06, relaxed": 0.83}, "barrier's_range_across_methods": {"eV": 0.39, "percent_of_their_mean": 44}, "zero-point_change_eV": -0.06, "rates": {"100 °C": {"prefactor_THz": 79.0, "log10_of_the_rate_per_second": {"r²SCAN": 4.1, "HSE06": 2.6, "DD-PBE0": 2.3, "HISS": -1.1, "HSE06, relaxed": 2.6}, "range_in_decades": 5.2}, "250 °C": {"prefactor_THz": 64.0, "log10_of_the_rate_per_second": {"r²SCAN": 6.8, "HSE06": 5.7, "DD-PBE0": 5.5, "HISS": 3.1, "HSE06, relaxed": 5.8}, "range_in_decades": 3.7}, "400 °C": {"prefactor_THz": 58.0, "log10_of_the_rate_per_second": {"r²SCAN": 8.3, "HSE06": 7.5, "DD-PBE0": 7.3, "HISS": 5.5, "HSE06, relaxed": 7.5}, "range_in_decades": 2.9}}}]}, {"charge": "0", "start": {"vacant_O_site_in_the_perfect_film": {"its_metals_(and_how_many_O_each_has)": "Ga at 1.80 Å (4 O), In at 2.07 Å (5 O), In at 2.24 Å (6 O)", "Bader_charge_e": -1.29, "electron's_potential_energy_over_the_mean_at_O_eV": 0.03}, "trapped_electrons": {"of_the_highest_filled_level": "Ga with 3 O has 19% (and gains 0.64 e), In with 4 O has 14% (and gains 0.51 e)", "closest_of_those_metals": "Ga–In at 2.84 Å, against 3.43 in the perfect film"}}, "search": "11 relaxations at neighbouring places, 15 NEBs and 16 saddles", "ionising": "It can give electrons to the conduction band. In r²SCAN the lowest such way found has its top 0.49 eV over the start. That is only an upper bound, and has no rate, since the band lies well over its true edge at this k-point. That way is lower than any hop that was found at this charge, so in r²SCAN it would probably ionise first.", "hops": [{"hop": "the vacancy moves", "saddles_on_the_way": 1, "film's_change": {"furthest_move": "O by 1.99 Å", "move_over_0.5_Å": "2 O and 1 Ga", "bonds_broken": "2 In–O and 2 Zn–O", "bonds_made": "1 In–O and 1 Zn–O"}, "saddle": {"its_unstable_mode_moves_most": "O", "moving_O's_metals": "Ga at 1.76 Å (3 O), Zn at 1.91 Å (4 O), In at 2.64 Å (4 O)", "atoms_within_3.5_Å_of_the_moving_O_xyz": "O 0.00 0.00 0.00; Ga 0.92 -0.52 -1.41; Zn 0.70 1.00 1.46; In 1.29 -2.20 0.70; O -0.75 2.37 1.62; O 2.17 2.13 0.56; O 2.62 0.16 -1.68; O 0.07 -1.17 -2.88; O 0.19 0.41 3.25; Zn -2.28 2.36 0.41; O -0.24 -2.54 2.11; Zn -1.30 -1.25 2.95", "imaginary_wavenumber_cm⁻¹": 196}, "end": {"trapped_electrons": {"of_the_highest_filled_level": "In with 3 O has 17% (and gains 0.67 e), Ga with 3 O has 14% (and gains 0.54 e)", "closest_of_those_metals": "In–Ga at 2.63 Å, against 3.31 in the perfect film"}, "metals_about_the_emptied_site": "InGaZn"}, "end_over_the_start_eV": {"r²SCAN": 0.47, "HSE06": 0.46, "DD-PBE0": 0.45, "HISS": 0.34, "HSE06, relaxed": 0.46}, "barrier_eV": {"r²SCAN": 1.86, "HSE06": 2.05, "DD-PBE0": 2.13, "HISS": 2.29}, "barrier's_range_across_methods": {"eV": 0.44, "percent_of_their_mean": 21}, "zero-point_change_eV": 0.01, "rates": {"100 °C": {"prefactor_THz": 12.0, "log10_of_the_rate_per_second": {"DD-PBE0": -15.7}}, "250 °C": {"prefactor_THz": 13.0, "log10_of_the_rate_per_second": {"DD-PBE0": -7.4}}, "400 °C": {"prefactor_THz": 14.0, "log10_of_the_rate_per_second": {"DD-PBE0": -2.8}}}, "notes": ["At the saddle, in r²SCAN, HSE06 and HISS, the highest filled level lies over the conduction edge or within 0.3 eV of it, so in a larger cell the band may take its electrons.", "At the saddle, relaxing in HSE06 led to another structure, with a move of 0.8 Å, so that has no value."]}]}], "note_on_the_runs": "A run of rough relaxations has up to four, with the time of all and the steps of the longest.", "run_times": ["rough r²SCAN relaxations of a search, in our DFT code, 6 runs (167 atoms): 259 to 557 s each on 8 vCPUs (AMD EPYC, Intel Xeon).", "rough r²SCAN bands, with their saddles and descents, in our DFT code, 32 runs (167 atoms): 152 to 1,548 s each on 8 vCPUs (AMD EPYC, Intel Xeon).", "r²SCAN saddle search and single point, in our DFT code, 5 runs (167 atoms): 215 to 461 s each on 8 vCPUs (AMD EPYC).", "single points in HSE06, DD-PBE0, HISS, with the search for lower states, in our DFT code, 8 runs (167 atoms): 38 to 155 s each on one H200.", "HSE06 saddle search and single point, in our DFT code, 4 runs (167 atoms): 28 to 52 s each on one H200.", "r²SCAN relaxation and single point, in our DFT code, 4 runs (167 atoms): 220 to 280 s each on 8 vCPUs (AMD EPYC).", "HSE06 relaxation and single point, in our DFT code, 4 runs (167 atoms): 21 to 35 s each on one H200.", "the whole cell's rough r²SCAN force constants, by finite differences, in our DFT code, 6 runs (167 atoms): 162 to 215 s each on one H200.", "the whole cell's rough r²SCAN force constants, by finite differences, in our DFT code (167 atoms): 217 s on one H100.", "single points in r²SCAN, HSE06, DD-PBE0, HISS, with the search for lower states, in our DFT code, 2 runs (167 atoms): 41 to 44 s each on one H100."]}